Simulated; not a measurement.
{"series": "The (01-12) films of Pt2Al3 (space group P-3m1)", "what_changes": "the thickness", "about": "These values are gathered from the members' own records, and the series may have further members that aren't given here. A pair of members is compared in the methods that have both. The methods disagree on it if two put it in opposite orders, each by more than any stated margin, and it's otherwise too close to tell if one is within that margin. Signs are counted likewise. A percentage is null where the mean size is within the margin. Agreement between methods doesn't show that they're right.", "quantities": [{"quantity": "the ballistic conductance per area along [2-1-10], in 1/(fΩ m²)", "methods_and_checks": ["Plane-wave DFT in VASP, for perfect, free-standing cuts through the crystal, relaxed in r²SCAN in their shortest repeat, and scaled to each other method's lattice. PBEsol+SOC has spin–orbit coupling. Sizes are nominal. The ballistic conductance counts the open channels at 300 K, and isn't a resistivity. It hasn't been checked against measurements."], "members": [{"member": "0.21 nm, of Al3Pt2", "note": "As relaxed, this single layer is a row of separate ribbons, rather than a bonded sheet. In r²SCAN, PBEsol and RPBE the chemical potential is over 0.05 eV from the self-consistent run's Fermi level, so that run's k-points or smearing may be too coarse, and the work function may be as far off. In PBEsol+SOC the conductance changes by over half within 0.1 eV of the chemical potential, so a small error in the levels would move it much.", "r²SCAN": 1.34, "PBEsol": 1.34, "RPBE": 1.32, "PBEsol+SOC": 0.631}, {"member": "0.42 nm, of Al6Pt4", "r²SCAN": 0.781, "PBEsol": 0.812, "RPBE": 0.779, "PBEsol+SOC": 0.637}, {"member": "0.63 nm, of Al9Pt6", "r²SCAN": 0.544, "PBEsol": 0.548, "RPBE": 0.549, "PBEsol+SOC": 0.496}, {"member": "0.85 nm, of Al12Pt8", "r²SCAN": 0.537, "PBEsol": 0.558, "RPBE": 0.552, "PBEsol+SOC": 0.507}, {"member": "1.06 nm, of Al15Pt10", "r²SCAN": 0.478, "PBEsol": 0.482, "RPBE": 0.48, "PBEsol+SOC": 0.458}, {"member": "1.48 nm, of Al21Pt14", "r²SCAN": 0.506, "PBEsol": 0.512, "RPBE": 0.501, "PBEsol+SOC": 0.497}], "agreement": {"margin": 0.01, "all methods": {"on_each_member's_sign": {"agree": 6, "disagree": 0}, "on_each_pair's_order": {"agree": 11, "disagree": 0, "too_close_to_tell": 4}}, "PBEsol against r²SCAN": {"on_each_member's_sign": {"agree": 6, "disagree": 0}, "on_each_pair's_order": {"agree": 14, "disagree": 0, "too_close_to_tell": 1}, "mean_difference": 0.011, "mean_absolute_difference_as_percent_of_the_mean_size": 1.6, "mean_absolute_difference_in_changes_between_members_as_percent_of_their_mean_size": 4.0}, "RPBE against r²SCAN": {"on_each_member's_sign": {"agree": 6, "disagree": 0}, "on_each_pair's_order": {"agree": 14, "disagree": 0, "too_close_to_tell": 1}, "mean_difference": -0.000833, "mean_absolute_difference_as_percent_of_the_mean_size": 1.2, "mean_absolute_difference_in_changes_between_members_as_percent_of_their_mean_size": 4.1}, "PBEsol+SOC against r²SCAN": {"on_each_member's_sign": {"agree": 6, "disagree": 0}, "on_each_pair's_order": {"agree": 11, "disagree": 0, "too_close_to_tell": 4}, "mean_difference": -0.16, "mean_absolute_difference_as_percent_of_the_mean_size": 22.9, "mean_absolute_difference_in_changes_between_members_as_percent_of_their_mean_size": 75.7}}}, {"quantity": "the ballistic conductance per area along [01-1-1], in 1/(fΩ m²)", "methods_and_checks": ["Plane-wave DFT in VASP, for perfect, free-standing cuts through the crystal, relaxed in r²SCAN in their shortest repeat, and scaled to each other method's lattice. PBEsol+SOC has spin–orbit coupling. Sizes are nominal. The ballistic conductance counts the open channels at 300 K, and isn't a resistivity. It hasn't been checked against measurements."], "members": [{"member": "0.21 nm, of Al3Pt2", "note": "As relaxed, this single layer is a row of separate ribbons, rather than a bonded sheet. In r²SCAN, PBEsol and RPBE the chemical potential is over 0.05 eV from the self-consistent run's Fermi level, so that run's k-points or smearing may be too coarse, and the work function may be as far off. In PBEsol+SOC the conductance changes by over half within 0.1 eV of the chemical potential, so a small error in the levels would move it much.", "r²SCAN": 0.283, "PBEsol": 0.284, "RPBE": 0.317, "PBEsol+SOC": 0.233}, {"member": "0.42 nm, of Al6Pt4", "r²SCAN": 0.482, "PBEsol": 0.514, "RPBE": 0.482, "PBEsol+SOC": 0.417}, {"member": "0.63 nm, of Al9Pt6", "r²SCAN": 0.392, "PBEsol": 0.395, "RPBE": 0.383, "PBEsol+SOC": 0.348}, {"member": "0.85 nm, of Al12Pt8", "r²SCAN": 0.326, "PBEsol": 0.332, "RPBE": 0.344, "PBEsol+SOC": 0.278}, {"member": "1.06 nm, of Al15Pt10", "r²SCAN": 0.23, "PBEsol": 0.247, "RPBE": 0.226, "PBEsol+SOC": 0.216}, {"member": "1.48 nm, of Al21Pt14", "r²SCAN": 0.294, "PBEsol": 0.308, "RPBE": 0.317, "PBEsol+SOC": 0.234}], "agreement": {"margin": 0.01, "all methods": {"on_each_member's_sign": {"agree": 6, "disagree": 0}, "on_each_pair's_order": {"agree": 14, "disagree": 0, "too_close_to_tell": 1}}, "PBEsol against r²SCAN": {"on_each_member's_sign": {"agree": 6, "disagree": 0}, "on_each_pair's_order": {"agree": 15, "disagree": 0}, "mean_difference": 0.0122, "mean_absolute_difference_as_percent_of_the_mean_size": 3.6, "mean_absolute_difference_in_changes_between_members_as_percent_of_their_mean_size": 12.7}, "RPBE against r²SCAN": {"on_each_member's_sign": {"agree": 6, "disagree": 0}, "on_each_pair's_order": {"agree": 14, "disagree": 0, "too_close_to_tell": 1}, "mean_difference": 0.0103, "mean_absolute_difference_as_percent_of_the_mean_size": 4.4, "mean_absolute_difference_in_changes_between_members_as_percent_of_their_mean_size": 19.4}, "PBEsol+SOC against r²SCAN": {"on_each_member's_sign": {"agree": 6, "disagree": 0}, "on_each_pair's_order": {"agree": 14, "disagree": 0, "too_close_to_tell": 1}, "mean_difference": -0.0468, "mean_absolute_difference_as_percent_of_the_mean_size": 14.0, "mean_absolute_difference_in_changes_between_members_as_percent_of_their_mean_size": 18.8}}}, {"quantity": "the excess energy over the bulk and any surplus element, for the nominal surface, as a mean of both faces, in J/m²", "methods_and_checks": ["Plane-wave DFT in VASP, for perfect, free-standing cuts through the crystal, relaxed in r²SCAN in their shortest repeat, and scaled to each other method's lattice. PBEsol+SOC has spin–orbit coupling. Sizes are nominal. The ballistic conductance counts the open channels at 300 K, and isn't a resistivity. It hasn't been checked against measurements."], "members": [{"member": "0.21 nm, of Al3Pt2", "note": "As relaxed, this single layer is a row of separate ribbons, rather than a bonded sheet. In r²SCAN, PBEsol and RPBE the chemical potential is over 0.05 eV from the self-consistent run's Fermi level, so that run's k-points or smearing may be too coarse, and the work function may be as far off. In PBEsol+SOC the conductance changes by over half within 0.1 eV of the chemical potential, so a small error in the levels would move it much.", "r²SCAN": 1.53, "PBEsol": 1.57, "RPBE": 1.21}, {"member": "0.42 nm, of Al6Pt4", "r²SCAN": 1.6, "PBEsol": 1.63, "RPBE": 1.28}, {"member": "0.63 nm, of Al9Pt6", "r²SCAN": 1.61, "PBEsol": 1.64, "RPBE": 1.29}, {"member": "0.85 nm, of Al12Pt8", "r²SCAN": 1.67, "PBEsol": 1.69, "RPBE": 1.34}, {"member": "1.06 nm, of Al15Pt10", "r²SCAN": 1.68, "PBEsol": 1.7, "RPBE": 1.35}, {"member": "1.48 nm, of Al21Pt14", "r²SCAN": 1.69, "PBEsol": 1.72, "RPBE": 1.36}], "agreement": {"margin": 0.03, "all methods": {"on_each_member's_sign": {"agree": 6, "disagree": 0}, "on_each_pair's_order": {"agree": 11, "disagree": 0, "too_close_to_tell": 4}}, "PBEsol against r²SCAN": {"on_each_member's_sign": {"agree": 6, "disagree": 0}, "on_each_pair's_order": {"agree": 11, "disagree": 0, "too_close_to_tell": 4}, "mean_difference": 0.0283, "mean_absolute_difference_as_percent_of_the_mean_size": 1.7, "mean_absolute_difference_in_changes_between_members_as_percent_of_their_mean_size": 11.8}, "RPBE against r²SCAN": {"on_each_member's_sign": {"agree": 6, "disagree": 0}, "on_each_pair's_order": {"agree": 11, "disagree": 0, "too_close_to_tell": 4}, "mean_difference": -0.325, "mean_absolute_difference_as_percent_of_the_mean_size": 19.9, "mean_absolute_difference_in_changes_between_members_as_percent_of_their_mean_size": 8.2}}}]}